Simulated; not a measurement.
{"formula": "Sr4Ag3Au5", "space_group": "Pm", "property": "plasma frequency and Fermi velocity", "method": {"name": "r²SCAN", "program": "The DFT code and BoltzTraP2 26.3.1", "known_error": "In our tests on 28 metals, its plasma frequencies missed the measured ones by 13% in the median and were mostly too high, most of all in the magnets Fe and FeSn, at 1.7 and 2.6 times the measured."}, "notes": ["BoltzTraP2 interpolated the bands from 3724 irreducible k-points. The sums over the Fermi surface are at 300 K, without spin–orbit coupling. The plasma frequency is Drude's, unscreened. All electrons are taken to have one mean free path λ, which isn't calculated. Correlations that make electrons heavier are left out."], "values": {"plasma_frequency_eV": 4.11, "rms_fermi_velocity_1e5_m_per_s": 7.34, "resistivity_times_mean_free_path_1e-16_ohm_m2": 22.1, "lowest_plasma_frequency_eV": 3.65, "highest_plasma_frequency_eV": 4.7, "resistivity_times_mean_free_path_along_best_axis_1e-16_ohm_m2": 17.4, "resistivity_times_mean_free_path_along_worst_axis_1e-16_ohm_m2": 27.8}, "structure": {"cell": {"a": 7.573, "b": 4.759, "c": 8.276, "beta": 90.48}, "sites": [["Sr", "1a", 0, 0, 0], ["Sr", "1a", 0.4944, 0, 0.0834], ["Sr", "1b", 0.0078, 0.5, 0.5773], ["Sr", "1b", 0.5043, 0.5, 0.4917], ["Ag", "1a", 0.3204, 0, 0.7052], ["Ag", "1a", 0.8131, 0, 0.3712], ["Ag", "1b", 0.6871, 0.5, 0.8695], ["Au", "1a", 0.2109, 0, 0.3834], ["Au", "1a", 0.7162, 0, 0.6964], ["Au", "1b", 0.2029, 0.5, 0.2027], ["Au", "1b", 0.2902, 0.5, 0.8738], ["Au", "1b", 0.7873, 0.5, 0.1959]], "relaxed_in": "r²SCAN", "starting_structure": "a guess, made by putting other elements into another crystal's structure, and relaxing or resizing it with learned potentials"}, "ground_state": {"method": "r²SCAN", "program": "dft", "energy_above_hull_meV_per_atom": 0, "magnetic_order": "none"}, "notes_on_the_results": {"notes": ["The plasma frequency is 4.70 eV along b, 3.91 at 16° from c and 3.65 at 16° from the normal to the bc plane, with a root mean square of 4.11. On their own k-mesh, these sums have 0.30 states per eV and atom at the Fermi level.", "The resistivity times λ is 17.4 × 10⁻¹⁶ Ω m² along b, 23.8 at 15° from c and 27.8 at 15° from the normal to the bc plane, with a harmonic mean of 22.1."]}, "run_times": {"this_property": ["r²SCAN single point with band energies, 14 runs (12 atoms, 144 k-points): from 20 s (bands at 72 k-points) to 74 s (bands at 745 k-points) on 16 vCPUs (AMD EPYC), summing to 13 min.", "BoltzTraP2, band interpolation and Boltzmann transport, 4 runs (12 atoms, 7 bands): from 4 s (200 irreducible k-points) to 11 s (1,330 irreducible k-points) on 4 vCPUs (AMD EPYC), summing to 25 s.", "BoltzTraP2, band interpolation and Boltzmann transport (12 atoms, 7 bands, 3,724 irreducible k-points): 36 s on 32 vCPUs (AMD EPYC).", "Together these used 3.7 vCPU-hours."]}}